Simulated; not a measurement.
{"property": "ideal shear strength", "host": "RhAl", "host_structure": "B2", "load": "shear on (1 1 0) along [1 -1 1]", "series": ["Ideal strengths of B2 RhAl", "The ideal strength of B2 crystals in shear on (1 1 0) along [1 -1 1]"], "definition": "The crystal's (1 1 0) planes, whose normal is z, are sheared evenly towards [1 -1 1], which is x, with its atoms and the other five stresses relaxed. The ideal strength is the first peak of the true stress against the engineering strain, along a path that keeps the cell's periodicity and the symmetry that the load leaves. It is an upper bound for a crystal with no defects, and real ones usually fail far below it.", "method": "r²SCAN, PBEsol and RPBE each relaxed the crystal and followed its own path, in VASP 6.6.1 (a patched build), in a cell of 2 atoms with 5,488 k-points and Methfessel–Paxton smearing of 0.2 eV. All values are from plane waves to 600 eV and the PAW datasets Rh_sv_GW and Al. Stresses were corrected for the basis's Pulay stress. An optimiser of ours relaxed whatever the load's symmetry leaves free, until what was left should change the stress by about 1% or 0.02 GPa, though a point, even the peak, can be some 6% high where the crystal is about to give way. The highest point was then nudged, within that symmetry, and relaxed again more tightly. A fall of under 2% or 0.12 GPa isn't counted as a peak. The peak is the highest calculated point, so its strain can be off by half a step, and its stress can be about 2% low. The runs had no spin, and at the highest stress a start from parallel moments found no lower state. r²SCAN's path was tested near its highest stress, and further back if it was unstable there. The test took the phonons by finite displacements (Phonopy), at the 16 wavevectors of a supercell of 32 atoms with 152 k-points, and long waves in every direction from the elastic constants under that stress. It misses instabilities at other wavevectors, and any that has healed by that strain. Wavevectors are in the conventional cell's reciprocal vectors. There is no spin–orbit coupling, zero-point motion or temperature.", "known_errors": "On the cases calculated so far, the main method missed its check against published measurements, most of them taken from abstracts or at second hand: a crystal's lowest limit in shear differed from the stress at an indenter's first pop-in by 38% (1.9 GPa) at the median of 22 crystals, and was the higher in 12, and the order was right in 83% of the pairs whose measurements differ by over 30%. In a sample of cases, a finer k-mesh with less smearing moved most peaks by under 1%, but several metals' by up to 7%. Where a curve pauses, the mesh can also decide whether that pause counts as the first peak, and so change the value severalfold. Single points in a second code, our DFT code, on the same structures gave most peak stresses within 2%, and all over 1 GPa within 6%. A metal's first slope is less certain than its peak. ", "peak_stress_GPa": {"r2SCAN": 14.3, "PBEsol": 13.6, "RPBE": 12.1}, "agreement": "The methods span 2.2 GPa, or 17% of their mean size.", "strain_at_the_peak_percent": {"r2SCAN": 28.0, "PBEsol": 28.0, "RPBE": 28.0}, "how_the_path_ends": {"r2SCAN, PBEsol and RPBE": "The stress passes through a smooth peak."}, "earlier_instability": "In r²SCAN no tested phonon or long wave is clearly unstable at a strain of 24.5%, where the stress is 97% of its highest.", "peak_stress_over_modulus_under_this_load_r2SCAN": 0.122, "unstrained_crystal": {"space_group": "Pm-3m (221)", "conventional_cell_to_which_the_indices_refer": {"r2SCAN": {"a_ang": 2.976}, "PBEsol": {"a_ang": 2.973}, "RPBE": {"a_ang": 3.019}}, "modulus_under_this_load_from_the_elastic_constants_r2SCAN_GPa": 117, "the_same_from_a_parabola_through_the_path's_first_three_points_r2SCAN_GPa": 125, "structure_r2SCAN": {"cell_ang": [[1.718, 1.215, 2.105], [-1.718, -1.215, 2.105], [1.718, -2.43, 0.0]], "atoms_ang": ["Rh 0.000 0.000 0.000", "Al 0.859 -1.215 2.105"]}}, "path_r2SCAN": {"columns": ["strain_percent", "stress_GPa", "energy_meV_per_atom", "volume_change_percent", "strain_along_z_percent", "the_Rh–Rh_bond_that_stretches_most_ang"], "rows": ["0.0 | 0.0 | 0.0 | 0.0 | 0.0 | 2.976", "1.4 | 1.64 | 1.0 | 0.0 | 0.0 | 2.995", "3.5 | 3.67 | 5.6 | 0.1 | 0.2 | 3.027", "7.0 | 5.64 | 19.2 | 0.4 | 0.8 | 3.096", "10.5 | 7.75 | 38.0 | 0.6 | 1.4 | 3.166", "14.0 | 9.75 | 63.0 | 1.0 | 2.0 | 3.232", "17.5 | 11.5 | 93.2 | 1.4 | 2.7 | 3.297", "21.0 | 12.9 | 128.1 | 1.9 | 3.4 | 3.36", "24.5 | 13.8 | 166.5 | 2.3 | 4.2 | 3.42", "28.0 | 14.3 | 207.2 | 2.8 | 5.0 | 3.477", "31.5 | 13.9 | 248.4 | 3.4 | 5.7 | 3.531"]}, "tests_of_stability_r2SCAN": {"columns": ["strain_percent", "lowest_phonon", "stiffness_of_the_softest_long_wave_GPa"], "rows": ["24.5 | 0.22 THz at q = (0.5, 0.5, 0) | 18.3"]}, "path_PBEsol_strain_percent_and_stress_GPa": "0.0 0.0; 1.4 1.48; 3.5 3.2; 7.0 4.95; 10.5 7.03; 14.0 8.94; 17.5 10.7; 21.0 12.1; 24.5 13.1; 28.0 13.6; 31.5 13.4", "path_RPBE_strain_percent_and_stress_GPa": "0.0 0.0; 1.4 1.23; 3.5 2.67; 7.0 4.3; 10.5 6.23; 14.0 7.93; 17.5 9.51; 21.0 10.8; 24.5 11.7; 28.0 12.1; 31.5 11.8", "at_the_highest_stress_r2SCAN": {"space_group": "P-1 (2)", "stresses_xx_yy_zz_yz_xz_xy_GPa_tension_positive": [0.0, 0.01, 0.0, -0.01, 14.3, 0.0], "bonds_in_the_cell_with_their_lengths_unstrained_and_here_ang": ["1 Rh–Rh: 2.98 to 3.48", "1 Al–Al: 2.98 to 3.48", "2 Rh–Al: 2.58 to 2.84", "2 Rh–Al: 2.58 to 2.62", "2 Rh–Al: 2.58 to 2.55", "2 Rh–Al: 2.58 to 2.54", "1 Rh–Rh: 2.98 to 2.85", "1 Al–Al: 2.98 to 2.85", "1 Rh–Rh: 2.98 to 2.77", "1 Al–Al: 2.98 to 2.77"], "structure": {"cell_ang": [[2.38, 1.244, 2.209], [-1.201, -1.164, 2.209], [1.519, -2.408, 0.0]], "atoms_ang": ["Rh 0.000 0.000 0.000", "Al 1.349 -1.164 2.209"]}}, "run_times": ["r²SCAN relaxation of the crystal, in VASP (2 atoms): 193 s on 16 vCPUs (AMD EPYC).", "r²SCAN relaxations along the path, in VASP, 3 runs (2 atoms): 722 to 1,346 s each on 16 vCPUs (AMD EPYC, Intel Xeon).", "r²SCAN single point at the peak, and a trial of moments, in VASP (2 atoms): 604 s on 16 vCPUs (AMD EPYC).", "r²SCAN phonons and stiffness of the unstrained crystal, in VASP (32 atoms): 1,922 s on 32 vCPUs (AMD EPYC).", "r²SCAN phonons and stiffness of the strained crystal, in VASP (32 atoms): 13,592 s on 32 vCPUs (AMD EPYC).", "PBEsol relaxation of the crystal, in VASP (2 atoms): 26 s on 16 vCPUs (Intel Xeon).", "PBEsol relaxations along the path, in VASP, 2 runs (2 atoms): 259 to 1,233 s each on 16 vCPUs (AMD EPYC).", "RPBE relaxation of the crystal, in VASP (2 atoms): 26 s on 16 vCPUs (AMD EPYC).", "RPBE relaxations along the path, in VASP, 2 runs (2 atoms): 699 to 1,219 s each on 16 vCPUs (AMD EPYC)."]}